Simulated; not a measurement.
{"material": "Pm-3m YZn(100) on Fm-3m LiH(100)", "family": "metals on semiconductors and insulators", "design": {"substrate": "LiH", "film": "YZn", "fit": 1}, "method": "One abrupt interface between two stoichiometric slabs in vacuum, at 0 K, with the film strained to the substrate. Indices are on the axes of each space group's standard setting. Each crystal was relaxed beforehand in r²SCAN+rVV10 in VASP. The learned potential PET-MAD ranked its faces and endings, and with D3 chose the arrangement, and but for magnetic metals and some other magnets set the film's thinning and inner displacements and each slab's far face, which DFT holds as they are. r²SCAN+rVV10 in our DFT code (PAW, 480 eV, dipole correction) relaxed up to 6 Å on each side of the interface, and the same atoms of each slab alone, for up to three pairs of endings. The values are those of the pair with the highest work of separation less the cost of its two cuts, which is the potential's less what the bare slabs gain in DFT. Band edges are those of the unstrained bulk crystals in HSE06, plus any spin–orbit shift from r²SCAN in VASP, lined up by the atoms' potentials in each slab's middle, and followed to the interface along any field there.", "check_against_measurements": {"summary": "The barriers were compared with published measurements on 249 pairs, whatever face was measured and with a pair's two barriers related by its measured gap, and were 0.45 eV off for electrons and 0.53 for holes (root mean square), with the largest misses on wide gaps. Their differences between two substrates under one metal beat predicting none, though for electrons only narrowly without the gaps of over 5 eV, but those between two metals on one substrate didn't: they were 0.44 eV off against 0.38, though 70% of those measured at 0.2 eV or more had the right sign. The works were compared with those of 62 pairs, mostly from liquid drops on ceramics or glass and then raised by 28% (the median by which the solid metals' calculated surface energies exceed their liquids' measured surface tensions), and were 0.76 J/m² too high on average, most of all on nitrides, SiC and diamond, and their differences were worse than predicting none (1.04 against 0.54 J/m²). The dipole is unchecked. Where two metals' barriers were calculated to differ by 0.65 eV or more, the measured difference was typically a third of that, so a ranking of metals is the calculation's, and may not hold in real contacts. The 25 electron barriers that were calculated at 0.6 eV or less, with 1.5 eV or more for holes, were 0.5 eV too low on average. About a fifth of the library was added after this comparison: most of its magnets, ordered alloys and semimetals, every crystal of over 24 atoms, and those with Pr, Nd or a noble gas. Eleven electron barriers with those metals, seven of them Cr's, were then 0.77 eV off, or 0.43 without Cr on BN, which was 2.2 eV too low. Three more were stopped unfinished.", "properties": {"electron barrier": {"bar": "missed, with an error in a change of substrate of 0.63 eV, against a bar of 0.40 and 1.31 for predicting no change", "least_change_taken_as_resolved": "0.65 eV"}, "hole barrier": {"bar": "missed, with an error in a change of substrate of 0.80 eV, against a bar of 0.40 and 1.71 for predicting no change", "least_change_taken_as_resolved": "0.8 eV"}}, "failed": {"a barrier's change between two metals on one substrate": "an error of 0.44 eV, against a bar of 0.40 and 0.38 for predicting no change", "work of separation": "an error in a change of 1.04 J/m², against a bar of 0.45 and 0.54 for predicting no change"}}, "known_limit": "Against measurements of liquid metals on crystals with a gap, this method's works of separation did worse than predicting no change. They are those of ideal, clean faces, and can be many times the measured ones, above all on diamond, SiC and nitrides. Our DFT code often warns that a k-mesh, which is shifted off Γ, lacks the crystal's symmetry. For 107 bulk crystals with that warning, the HSE06 gaps were within 0.1 eV of VASP's. Its effect on the slabs is untested.", "warnings": ["Nothing tests how far the two crystals would react in time, or whether this interface could be grown. Other faces, endings or oxygen contents can give very different values."], "substrate": {"formula": "LiH", "space_group": "Fm-3m", "lattice_lengths_A": [3.991, 3.991, 3.991], "face": "(100)", "cells_in_the_ending": 1, "outer_planes_before_relaxing": "LiH, LiH at 2.0 Å", "on_the_relaxed_bare_face": "each element's outermost atom lies at a depth of 0.0 Å for H and 0.0 Å for Li", "hse06_gap_eV": 3.96, "r2scan_rvv10_gap_without_spin_orbit_coupling_eV": 3.59, "spin_orbit_coupling_included": false, "bare_ionisation_energy_eV": 5.19, "bare_electron_affinity_eV": 1.23}, "film": {"formula": "YZn", "space_group": "Pm-3m", "lattice_lengths_A": [3.553, 3.553, 3.553], "face": "(100)", "cells_in_the_ending": 1, "outer_planes_before_relaxing": "Zn, Y at 1.8 Å", "on_the_relaxed_bare_face": "each element's outermost atom lies at a depth of 0.0 Å for Zn and 1.7 Å for Y", "note": "The lattice lengths are the unstrained crystal's, and the bare levels the strained film's.", "bare_work_function_eV": 4.36}, "fit": "5 cells of YZn(100) on 8 of LiH(100), with [02-1] along [001], in 63.7 Å² and 184 atoms; the film is strained by +0.5% and +0.5% in the plane and −0.4% along its normal", "values": {"electron_barrier_eV": 1.61, "hole_barrier_eV": 2.36, "work_of_separation_J_per_m2": 0.69, "shortest_distance_across_A": 1.81, "interface_dipole_eV": 1.53}, "standard_errors": {}, "definitions": {"electron_barrier_eV": "The substrate's conduction edge less the Fermi level.", "hole_barrier_eV": "The Fermi level less the substrate's valence edge.", "work_of_separation_J_per_m2": "The energy to part the interface into two relaxed slabs, with the film still strained.", "shortest_distance_across_A": "The shortest distance between an atom of the substrate and one of the film.", "interface_dipole_eV": "How far joining raises the film's levels against the substrate's, from where a common vacuum level puts them."}, "search": ["the learned potential PET-MAD, with D3's dispersion, relaxed 32 placings of 2 pairs of endings, and has a work of separation of 0.70 J/m² for this one", "LiH ends, before relaxing and in one cell of its face, in LiH, LiH at 2.0 Å", "YZn ends, before relaxing and in one cell of its face, in Zn, Y at 1.8 Å"], "other_endings": ["in the same DFT with YZn ending in Y, Zn at 1.8 Å, which ranks 0.10 J/m² behind: electron barrier 0.15 eV, hole barrier 3.81 eV, dipole +1.77 eV and work of separation 0.60 J/m², with a bare work function of 3.15 eV for YZn and Y–H nearest across (its joined cell's furthest atom, of H, moved 0.60 Å)"], "bonding": "shortest distance across 1.81 Å (Zn–H, the film's atom first); contacts within 1.17 times their covalent radii and 0.7 Å of both atoms' shortest: Zn–Li 1.6 per nm² at 2.62 Å", "structure": {"cell_A": [[5.644, 5.644, 0.0], [-5.644, 5.644, 0.0], [0.0, 0.0, 44.8]], "symbols": "Li H Li H Li H Li H Li H Li H Li H Li H Li H Li H Li H Li H Li H Li H Li H Li H Li H Li H Li H Li H Li H Li H Li H Li H Li H Li H Li H Li H Li H Li H Li H Li H Li H Li H Li H Li H Li H Li H Li H Li H Li H Li H Li H Li H Li H Li H Li H Li H Li H Li H Li H Li H Li H Li H Li H Li H Li H Li H Li H Li H Li H Li H Li H Li H Li H Li H Li H Li H Li H Li H Li H Li H Y Zn Y Zn Y Zn Y Zn Y Zn Y Zn Y Zn Y Zn Y Zn Y Zn Y Zn Y Zn Y Zn Y Zn Y Zn Y Zn Y Zn Y Zn Y Zn Y Zn", "substrate_atoms": 144, "positions_from_the_learned_potential_A": [[2.82, 8.46, 7.36], [-1.41, 4.23, 7.3], [-1.41, 4.23, 9.28], [-2.82, 2.82, 9.28], [-0.0, 5.64, 11.26], [-1.41, 4.23, 11.26], [-1.41, 4.23, 13.26], [-2.82, 5.64, 13.26], [-2.82, 2.82, 15.25], [-1.41, 4.23, 15.25], [-1.41, 4.23, 17.25], [-0.0, 2.82, 17.25], [2.82, 8.45, 19.21], [-1.4, 4.22, 19.2], [-1.38, 4.22, 21.14], [2.84, 8.42, 21.2], [-2.8, 3.07, 23.2], [-1.44, 4.25, 22.98], [-2.82, 5.64, 7.36], [-1.41, 7.06, 7.3], [-1.41, 7.06, 9.28], [-2.82, 5.64, 9.28], [-0.0, 8.47, 11.26], [-1.41, 7.06, 11.26], [-1.41, 7.06, 13.26], [-2.82, 8.47, 13.26], [-2.82, 5.64, 15.25], [-1.41, 7.06, 15.25], [-1.41, 7.06, 17.25], [-0.0, 5.64, 17.25], [-2.82, 5.64, 19.19], [-1.4, 7.07, 19.2], [-1.39, 7.08, 21.14], [-2.82, 5.64, 21.05], [-2.82, 5.64, 22.9], [-1.43, 7.01, 22.99], [-0.0, 11.29, 7.36], [1.41, 1.41, 7.3], [1.41, 1.41, 9.28], [-5.64, 5.64, 9.28], [2.82, 2.82, 11.26], [1.41, 1.41, 11.26], [1.41, 1.41, 13.26], [-0.0, 2.82, 13.26], [0.0, 0.0, 15.25], [1.41, 1.41, 15.25], [1.41, 1.41, 17.25], [-2.82, 5.64, 17.25], [5.64, 5.64, 19.21], [1.4, 1.42, 19.2], [1.39, 1.44, 21.14], [5.61, 5.62, 21.2], [-5.39, 5.63, 23.2], [-4.19, 7.03, 22.98], [-0.0, 2.82, 7.36], [1.41, 4.23, 7.3], [1.41, 4.23, 9.28], [0.0, 2.82, 9.28], [2.82, 5.64, 11.26], [1.41, 4.23, 11.26], [1.41, 4.23, 13.26], [-0.0, 5.64, 13.26], [0.0, 2.82, 15.25], [1.41, 4.23, 15.25], [1.41, 4.23, 17.25], [2.82, 2.82, 17.25], [-0.0, 2.82, 19.21], [1.42, 4.25, 19.23], [1.4, 4.25, 21.19], [0.01, 2.82, 21.21], [0.01, 2.82, 23.29], [1.21, 4.38, 23.39], [-0.0, 5.64, 7.36], [1.41, 7.06, 7.3], [1.41, 7.06, 9.28], [0.0, 5.64, 9.28], [2.82, 8.47, 11.26], [1.41, 7.06, 11.26], [1.41, 7.06, 13.26], [-0.0, 8.47, 13.26], [0.0, 5.64, 15.25], [1.41, 7.06, 15.25], [1.41, 7.06, 17.25], [2.82, 5.64, 17.25], [0.01, 5.65, 19.21], [1.43, 7.05, 19.23], [1.43, 7.07, 21.2], [0.05, 5.66, 21.19], [-0.25, 5.66, 23.22], [1.56, 7.26, 23.39], [-0.0, 8.46, 7.36], [-4.23, 4.23, 7.3], [1.41, 9.88, 9.28], [0.0, 8.47, 9.28], [-2.82, 5.64, 11.26], [-4.23, 4.23, 11.26], [-4.23, 4.23, 13.26], [-0.0, 11.29, 13.26], [-0.0, 8.47, 15.25], [-4.23, 4.23, 15.25], [1.41, 9.88, 17.25], [-2.82, 2.82, 17.25], [-0.0, 8.46, 19.21], [1.4, 9.87, 19.2], [1.38, 9.85, 21.14], [0.0, 8.47, 21.21], [-0.0, 8.47, 23.3], [-4.2, 4.27, 22.98], [-2.82, 8.46, 7.36], [4.23, 4.23, 7.3], [4.23, 4.23, 9.28], [-2.82, 8.47, 9.28], [5.64, 5.64, 11.26], [4.23, 4.23, 11.26], [4.23, 4.23, 13.26], [2.82, 5.64, 13.26], [2.82, 2.82, 15.25], [4.23, 4.23, 15.25], [4.23, 4.23, 17.25], [0.0, 8.47, 17.25], [2.82, 2.83, 19.21], [4.22, 4.24, 19.23], [4.21, 4.22, 21.2], [2.81, 2.86, 21.19], [-2.84, 8.21, 23.22], [-1.56, 9.67, 23.38], [2.82, 5.64, 7.36], [-1.41, 1.41, 7.3], [4.23, 7.06, 9.28], [2.82, 5.64, 9.28], [-0.0, 2.82, 11.26], [4.23, 7.06, 11.26], [4.23, 7.06, 13.26], [2.82, 8.47, 13.26], [2.82, 5.64, 15.25], [4.23, 7.06, 15.25], [4.23, 7.06, 17.25], [-0.0, 0.0, 17.25], [2.82, 5.64, 19.21], [4.23, 7.04, 19.23], [4.25, 7.03, 21.19], [2.83, 5.64, 21.32], [2.83, 5.65, 23.35], [-1.2, 1.26, 23.39], [2.83, 5.62, 37.5], [-1.69, 9.02, 35.88], [2.83, 5.63, 34.05], [-1.68, 9.02, 32.3], [2.83, 5.63, 30.53], [-1.65, 8.95, 28.81], [2.83, 5.63, 27.23], [3.85, 3.86, 25.22], [0.57, 10.14, 37.5], [1.7, 7.89, 35.88], [0.57, 10.14, 34.05], [1.7, 7.89, 32.3], [0.57, 10.15, 30.53], [1.66, 7.95, 28.81], [0.55, 10.11, 26.92], [1.8, 7.43, 25.23], [1.7, 2.24, 37.5], [-2.81, 5.63, 35.88], [1.7, 2.24, 34.05], [-2.81, 5.63, 32.3], [1.7, 2.24, 30.53], [-2.81, 5.64, 28.7], [1.67, 2.26, 26.91], [-2.83, 5.62, 25.52], [-0.56, 6.75, 37.5], [0.57, 4.5, 35.88], [-0.56, 6.76, 34.05], [0.57, 4.5, 32.3], [-0.56, 6.76, 30.53], [0.51, 4.47, 28.81], [-0.55, 6.78, 26.9], [1.06, 4.61, 25.22], [-1.69, 3.37, 37.5], [-0.56, 1.11, 35.88], [-1.68, 3.37, 34.05], [-0.56, 1.11, 32.3], [-1.68, 3.37, 30.53], [-0.49, 1.15, 28.81], [-1.67, 3.36, 26.92], [4.62, 6.66, 25.23]], "relaxed_positions_A": [[2.82, 8.46, 7.36], [-1.41, 4.23, 7.3], [-1.41, 4.23, 9.28], [-2.82, 2.82, 9.28], [0.0, 5.64, 11.26], [-1.41, 4.23, 11.26], [-1.41, 4.23, 13.26], [-2.82, 5.64, 13.26], [-2.82, 2.82, 15.25], [-1.41, 4.23, 15.25], [-1.41, 4.23, 17.25], [0.0, 2.82, 17.25], [2.83, 8.46, 19.23], [-1.4, 4.22, 19.2], [-1.4, 4.2, 21.17], [2.84, 8.42, 21.21], [-2.83, 3.12, 23.32], [-1.46, 4.24, 23.0], [-2.82, 5.64, 7.36], [-1.41, 7.06, 7.3], [-1.41, 7.06, 9.28], [-2.82, 5.64, 9.28], [0.0, 8.47, 11.26], [-1.41, 7.06, 11.26], [-1.41, 7.06, 13.26], [-2.82, 8.47, 13.26], [-2.82, 5.64, 15.25], [-1.41, 7.06, 15.25], [-1.41, 7.06, 17.25], [0.0, 5.64, 17.25], [-2.82, 5.64, 19.21], [-1.4, 7.06, 19.2], [-1.37, 7.06, 21.16], [-2.82, 5.64, 21.07], [-2.82, 5.64, 22.91], [-1.41, 7.01, 23.0], [-0.0, 11.29, 7.36], [1.41, 1.41, 7.3], [1.41, 1.41, 9.28], [-5.64, 5.64, 9.28], [2.82, 2.82, 11.26], [1.41, 1.41, 11.26], [1.41, 1.41, 13.26], [0.0, 2.82, 13.26], [0.0, 0.0, 15.25], [1.41, 1.41, 15.25], [1.41, 1.41, 17.25], [-2.82, 5.64, 17.25], [5.64, 5.64, 19.23], [1.4, 1.42, 19.2], [1.4, 1.44, 21.16], [5.6, 5.63, 21.21], [-5.34, 5.65, 23.31], [-4.18, 7.05, 23.0], [-0.0, 2.82, 7.36], [1.41, 4.23, 7.3], [1.41, 4.23, 9.28], [0.0, 2.82, 9.28], [2.82, 5.64, 11.26], [1.41, 4.23, 11.26], [1.41, 4.23, 13.26], [0.0, 5.64, 13.26], [0.0, 2.82, 15.25], [1.41, 4.23, 15.25], [1.41, 4.23, 17.25], [2.82, 2.82, 17.25], [0.0, 2.82, 19.22], [1.42, 4.25, 19.24], [1.39, 4.25, 21.23], [0.0, 2.82, 21.22], [0.0, 2.82, 23.35], [1.15, 4.41, 23.5], [-0.0, 5.64, 7.36], [1.41, 7.06, 7.3], [1.41, 7.06, 9.28], [0.0, 5.64, 9.28], [2.82, 8.47, 11.26], [1.41, 7.06, 11.26], [1.41, 7.06, 13.26], [0.0, 8.47, 13.26], [0.0, 5.64, 15.25], [1.41, 7.06, 15.25], [1.41, 7.06, 17.25], [2.82, 5.64, 17.25], [0.01, 5.65, 19.23], [1.43, 7.05, 19.24], [1.43, 7.08, 21.23], [0.05, 5.66, 21.21], [-0.3, 5.63, 23.32], [1.59, 7.32, 23.51], [-0.0, 8.46, 7.36], [-4.23, 4.23, 7.3], [1.41, 9.88, 9.28], [0.0, 8.47, 9.28], [-2.82, 5.64, 11.26], [-4.23, 4.23, 11.26], [-4.23, 4.23, 13.26], [0.0, 11.29, 13.26], [0.0, 8.47, 15.25], [-4.23, 4.23, 15.25], [1.41, 9.88, 17.25], [-2.82, 2.82, 17.25], [0.0, 8.47, 19.22], [1.4, 9.87, 19.2], [1.38, 9.87, 21.16], [0.0, 8.47, 21.22], [0.0, 8.46, 23.35], [-4.22, 4.28, 23.0], [-2.82, 8.46, 7.36], [4.23, 4.23, 7.3], [4.23, 4.23, 9.28], [-2.82, 8.47, 9.28], [5.64, 5.64, 11.26], [4.23, 4.23, 11.26], [4.23, 4.23, 13.26], [2.82, 5.64, 13.26], [2.82, 2.82, 15.25], [4.23, 4.23, 15.25], [4.23, 4.23, 17.25], [0.0, 8.47, 17.25], [2.82, 2.83, 19.23], [4.22, 4.24, 19.24], [4.22, 4.21, 21.23], [2.81, 2.87, 21.21], [-2.81, 8.17, 23.31], [-1.58, 9.61, 23.5], [2.82, 5.64, 7.36], [-1.41, 1.41, 7.3], [4.23, 7.06, 9.28], [2.82, 5.64, 9.28], [0.0, 2.82, 11.26], [4.23, 7.06, 11.26], [4.23, 7.06, 13.26], [2.82, 8.47, 13.26], [2.82, 5.64, 15.25], [4.23, 7.06, 15.25], [4.23, 7.06, 17.25], [0.0, 0.0, 17.25], [2.82, 5.64, 19.22], [4.23, 7.04, 19.24], [4.26, 7.04, 21.22], [2.82, 5.64, 21.37], [2.83, 5.65, 23.37], [-1.15, 1.23, 23.51], [2.82, 5.63, 37.61], [-1.69, 9.02, 35.99], [2.83, 5.63, 34.16], [-1.69, 9.02, 32.41], [2.83, 5.63, 30.64], [-1.67, 8.95, 28.95], [2.82, 5.63, 27.36], [3.83, 3.93, 25.3], [0.56, 10.14, 37.61], [1.7, 7.89, 35.99], [0.57, 10.15, 34.16], [1.7, 7.89, 32.41], [0.57, 10.15, 30.64], [1.68, 7.96, 28.95], [0.58, 10.13, 27.07], [1.82, 7.36, 25.3], [1.69, 2.24, 37.61], [-2.82, 5.63, 35.99], [1.7, 2.24, 34.16], [-2.82, 5.63, 32.41], [1.7, 2.25, 30.64], [-2.82, 5.63, 28.82], [1.68, 2.24, 27.06], [-2.82, 5.62, 25.53], [-0.56, 6.75, 37.61], [0.57, 4.5, 35.99], [-0.56, 6.76, 34.16], [0.57, 4.5, 32.41], [-0.56, 6.76, 30.64], [0.5, 4.49, 28.95], [-0.57, 6.77, 27.07], [1.12, 4.63, 25.3], [-1.69, 3.37, 37.61], [-0.56, 1.12, 35.99], [-1.69, 3.37, 34.16], [-0.56, 1.12, 32.41], [-1.69, 3.37, 30.64], [-0.49, 1.13, 28.95], [-1.67, 3.39, 27.07], [4.54, 6.64, 25.3]], "largest_force_eV_per_A": 0.049}, "run_times": ["structure search with the learned potential PET-MAD and D3 (184 atoms): 285 s on 16 vCPUs (AMD EPYC).", "r²SCAN+rVV10 potentials and edges of a bulk crystal in our DFT code (2 atoms): 5 s on 16 vCPUs (AMD EPYC).", "HSE06 band edges of a bulk crystal in our DFT code (2 atoms): 6 s on 16 vCPUs (Intel Xeon).", "r²SCAN+rVV10 relaxation of a slab in our DFT code, 5 runs (40 to 184 atoms): 28 to 185 s each on 16 vCPUs (Intel Xeon).", "r²SCAN+rVV10 single point of a slab in our DFT code, 5 runs (40 to 184 atoms): 37 to 238 s each on 16 vCPUs (Intel Xeon)."]}